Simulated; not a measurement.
{"material": "Fm-3m TiN(100) on Amm2 BaTiO₃(100)", "family": "metals on semiconductors and insulators", "design": {"substrate": "BaTiO3 Amm2", "film": "TiN", "fit": 1}, "method": "One abrupt interface between two stoichiometric slabs in vacuum, at 0 K, with the film strained to the substrate. Indices are on the axes of each space group's standard setting. Each crystal was relaxed beforehand in r²SCAN+rVV10 in VASP. The learned potential PET-MAD ranked its faces and endings, and with D3 chose the arrangement, and but for magnetic metals and some other magnets set the film's thinning and inner displacements and each slab's far face, which DFT holds as they are. r²SCAN+rVV10 in our DFT code (PAW, 480 eV, dipole correction) relaxed up to 6 Å on each side of the interface, and the same atoms of each slab alone, for up to three pairs of endings. The values are those of the pair with the highest work of separation less the cost of its two cuts, which is the potential's less what the bare slabs gain in DFT. Band edges are those of the unstrained bulk crystals in HSE06, plus any spin–orbit shift from r²SCAN in VASP, lined up by the atoms' potentials in each slab's middle, and followed to the interface along any field there.", "check_against_measurements": {"summary": "The barriers were compared with published measurements on 249 pairs, whatever face was measured and with a pair's two barriers related by its measured gap, and were 0.45 eV off for electrons and 0.53 for holes (root mean square), with the largest misses on wide gaps. Their differences between two substrates under one metal beat predicting none, though for electrons only narrowly without the gaps of over 5 eV, but those between two metals on one substrate didn't: they were 0.44 eV off against 0.38, though 70% of those measured at 0.2 eV or more had the right sign. The works were compared with those of 62 pairs, mostly from liquid drops on ceramics or glass and then raised by 28% (the median by which the solid metals' calculated surface energies exceed their liquids' measured surface tensions), and were 0.76 J/m² too high on average, most of all on nitrides, SiC and diamond, and their differences were worse than predicting none (1.04 against 0.54 J/m²). The dipole is unchecked. Where two metals' barriers were calculated to differ by 0.65 eV or more, the measured difference was typically a third of that, so a ranking of metals is the calculation's, and may not hold in real contacts. The 25 electron barriers that were calculated at 0.6 eV or less, with 1.5 eV or more for holes, were 0.5 eV too low on average. About a fifth of the library was added after this comparison: most of its magnets, ordered alloys and semimetals, every crystal of over 24 atoms, and those with Pr, Nd or a noble gas. Eleven electron barriers with those metals, seven of them Cr's, were then 0.77 eV off, or 0.43 without Cr on BN, which was 2.2 eV too low. Three more were stopped unfinished.", "properties": {"electron barrier": {"bar": "missed, with an error in a change of substrate of 0.63 eV, against a bar of 0.40 and 1.31 for predicting no change", "least_change_taken_as_resolved": "0.65 eV"}, "hole barrier": {"bar": "missed, with an error in a change of substrate of 0.80 eV, against a bar of 0.40 and 1.71 for predicting no change", "least_change_taken_as_resolved": "0.8 eV"}}, "failed": {"a barrier's change between two metals on one substrate": "an error of 0.44 eV, against a bar of 0.40 and 0.38 for predicting no change", "work of separation": "an error in a change of 1.04 J/m², against a bar of 0.45 and 0.54 for predicting no change"}}, "known_limit": "Against measurements of liquid metals on crystals with a gap, this method's works of separation did worse than predicting no change. They are those of ideal, clean faces, and can be many times the measured ones, above all on diamond, SiC and nitrides.", "warnings": ["Nothing tests how far the two crystals would react in time, or whether this interface could be grown. Other faces, endings or oxygen contents can give very different values."], "caution": "Some of these results are doubtful; see the notes after them.", "substrate": {"formula": "BaTiO3", "space_group": "Amm2", "lattice_lengths_A": [3.972, 5.668, 5.683], "face": "(100)", "cells_in_the_ending": 1, "outer_planes_before_relaxing": "TiO₂, BaO at 2.0 Å", "on_the_relaxed_bare_face": "each element's outermost atom lies at a depth of 0.0 Å for O, 0.1 Å for Ti and 1.9 Å for Ba", "hse06_gap_eV": 3.52, "r2scan_rvv10_gap_without_spin_orbit_coupling_eV": 2.44, "spin_orbit_coupling_included": true, "bare_ionisation_energy_eV": 7.51, "bare_electron_affinity_eV": 4.0}, "film": {"formula": "TiN", "space_group": "Fm-3m", "lattice_lengths_A": [4.233, 4.233, 4.233], "face": "(100)", "cells_in_the_ending": 1, "outer_planes_before_relaxing": "TiN, TiN at 2.1 Å", "on_the_relaxed_bare_face": "each element's outermost atom lies at a depth of 0.0 Å for N and 0.2 Å for Ti", "note": "The lattice lengths are the unstrained crystal's, and the bare levels the strained film's.", "bare_work_function_eV": 2.81}, "fit": "9 cells of TiN(100) on 5 of BaTiO₃(100), with [01-1] along [031], in 80.5 Å² and 233 atoms; the film is strained by +0.1% and −0.2% in the plane and +0.2% along its normal", "values": {"electron_barrier_eV": 0.17, "hole_barrier_eV": 3.35, "work_of_separation_J_per_m2": 1.67, "shortest_distance_across_A": 1.99, "interface_dipole_eV": -1.35}, "standard_errors": {"electron_barrier_eV": 0.2, "hole_barrier_eV": 0.2, "interface_dipole_eV": 0.2}, "definitions": {"electron_barrier_eV": "The substrate's conduction edge less the Fermi level.", "hole_barrier_eV": "The Fermi level less the substrate's valence edge.", "work_of_separation_J_per_m2": "The energy to part the interface into two relaxed slabs, with the film still strained.", "shortest_distance_across_A": "The shortest distance between an atom of the substrate and one of the film.", "interface_dipole_eV": "How far joining raises the film's levels against the substrate's, from where a common vacuum level puts them.", "standard_errors": "Rough allowances for tied endings, a field in a slab, charge in r²SCAN's bands or a semimetal's gap on the k-mesh. They aren't statistical, and leave out the method's own error."}, "search": ["the learned potential PET-MAD, with D3's dispersion, relaxed 32 placings of 2 pairs of endings, and has a work of separation of 1.78 J/m² for this one", "BaTiO₃ ends, before relaxing and in one cell of its face, in TiO₂, BaO at 2.0 Å", "TiN ends, before relaxing and in one cell of its face, in TiN, TiN at 2.1 Å"], "other_endings": ["in the same DFT with BaTiO₃ ending in BaO, TiO₂ at 2.0 Å, which ranks 0.96 J/m² behind: electron barrier 0.43 eV, hole barrier 3.09 eV, dipole +1.99 eV and work of separation 0.71 J/m², with a bare ionisation energy of 3.91 eV for BaTiO₃ and Ti–O nearest across (its joined cell's furthest atom, of O, moved 0.79 Å; less sure, for the start of a reaction or of mixing)"], "bonding": "shortest distance across 1.99 Å (Ti–O, the film's atom first); contacts within 1.17 times their covalent radii and 0.7 Å of both atoms' shortest: Ti–O 11.2 per nm² at 1.99–2.21 Å, N–Ti 5.0 per nm² at 2.11–2.46 Å, Ti–Ti 1.2 per nm² at 2.78 Å", "structure": {"cell_A": [[-8.016, 4.013, 0.0], [-4.035, -8.027, 0.0], [0.0, 0.0, 44.8]], "symbols": "Ba O Ti O O Ba O Ti O O Ba O Ti O O Ba O Ti O O Ba O Ti O O Ba O Ti O O Ba O Ti O O Ba O Ti O O Ba O Ti O O Ba O Ti O O Ba O Ti O O Ba O Ti O O Ba O Ti O O Ba O Ti O O Ba O Ti O O Ba O Ti O O Ba O Ti O O Ba O Ti O O Ba O Ti O O Ba O Ti O O Ba O Ti O O Ba O Ti O O Ba O Ti O O Ba O Ti O O Ba O Ti O O Ti N Ti N Ti N Ti N Ti N Ti N Ti N Ti N Ti N Ti N Ti N Ti N Ti N Ti N Ti N Ti N Ti N Ti N Ti N Ti N Ti N Ti N Ti N Ti N Ti N Ti N Ti N Ti N Ti N Ti N Ti N Ti N Ti N Ti N Ti N Ti N Ti N Ti N Ti N Ti N Ti N Ti N Ti N Ti N Ti N Ti N Ti N Ti N Ti N Ti N Ti N Ti N Ti N Ti N", "substrate_atoms": 125, "positions_from_the_learned_potential_A": [[-8.03, -4.02, 7.09], [-5.97, -1.95, 7.04], [-6.05, -2.04, 8.94], [-5.99, -3.95, 8.95], [-7.97, -1.97, 8.95], [-8.03, -4.01, 10.99], [-5.97, -1.95, 10.98], [-6.07, -2.05, 12.95], [-5.98, -3.93, 12.95], [-7.95, -1.96, 12.95], [-8.03, -4.01, 14.94], [-5.97, -1.95, 14.94], [-6.07, -2.05, 16.92], [-5.98, -3.93, 16.92], [-7.95, -1.96, 16.92], [-8.03, -4.01, 18.91], [-5.97, -1.95, 18.91], [-6.1, -2.07, 20.82], [-6.0, -3.95, 20.88], [-7.96, -1.99, 20.91], [-8.24, -4.18, 22.94], [-5.9, -2.05, 22.83], [-6.47, -2.16, 24.6], [-6.58, -3.99, 25.04], [-8.1, -1.87, 24.23], [-8.02, -0.0, 7.09], [-5.96, 2.06, 7.04], [-6.04, 1.97, 8.94], [-5.98, 0.07, 8.95], [-7.96, 2.05, 8.95], [-8.02, 0.0, 10.99], [-5.96, 2.06, 10.98], [-6.06, 1.97, 12.95], [-5.97, 0.08, 12.95], [-7.94, 2.06, 12.95], [-8.02, 0.01, 14.94], [-5.96, 2.06, 14.94], [-6.06, 1.97, 16.92], [-5.97, 0.08, 16.92], [-7.94, 2.06, 16.92], [-8.02, 0.01, 18.91], [-5.96, 2.06, 18.91], [-6.01, 1.92, 20.81], [-5.96, 0.05, 20.85], [-7.89, 2.09, 20.86], [-8.0, 0.07, 22.6], [-5.95, 1.76, 23.01], [-5.98, 1.38, 24.91], [-5.71, -0.53, 25.05], [-7.36, 2.61, 25.14], [-4.02, -4.02, 7.09], [-1.96, -1.95, 7.04], [-2.04, -2.04, 8.94], [-9.99, 0.07, 8.95], [-3.95, -1.97, 8.95], [-4.02, -4.01, 10.99], [-1.96, -1.95, 10.98], [-2.05, -2.05, 12.95], [-9.98, 0.08, 12.95], [-3.94, -1.96, 12.95], [-4.02, -4.01, 14.94], [-1.96, -1.95, 14.94], [-2.05, -2.05, 16.92], [-9.98, 0.08, 16.92], [-3.94, -1.96, 16.92], [-4.02, -4.01, 18.91], [-1.96, -1.95, 18.91], [-1.99, -1.98, 20.81], [-1.96, -3.89, 20.86], [-3.87, -1.94, 20.93], [-4.08, -3.9, 22.8], [-1.68, -1.89, 23.0], [-1.48, -1.9, 24.92], [-8.85, 0.3, 25.08], [-3.2, -2.39, 25.15], [-4.01, -0.0, 7.09], [-5.98, -5.96, 7.04], [-6.06, -6.05, 8.94], [-1.97, 0.07, 8.95], [-7.98, -5.98, 8.95], [-4.01, 0.0, 10.99], [-5.98, -5.96, 10.98], [-6.08, -6.06, 12.95], [-1.96, 0.08, 12.95], [-7.96, -5.97, 12.95], [-4.01, 0.01, 14.94], [-5.98, -5.97, 14.94], [-6.08, -6.06, 16.92], [-1.96, 0.08, 16.92], [-7.96, -5.97, 16.92], [-4.01, 0.01, 18.91], [-5.98, -5.97, 18.91], [-6.07, -6.04, 20.87], [-1.93, 0.08, 20.94], [-7.99, -6.0, 20.91], [-3.83, -0.12, 22.98], [-6.06, -5.94, 22.97], [-6.06, -5.92, 24.98], [-1.75, 0.15, 25.06], [-4.17, 1.78, 25.08], [-8.01, 4.01, 7.09], [-9.98, -1.95, 7.04], [-10.07, -2.04, 8.94], [-10.0, -3.95, 8.95], [-3.96, -5.98, 8.95], [-12.04, -4.01, 10.99], [-9.98, -1.95, 10.98], [-10.08, -2.05, 12.95], [-10.0, -3.93, 12.95], [-3.95, -5.97, 12.95], [-12.05, -4.01, 14.94], [-9.98, -1.95, 14.94], [-10.08, -2.05, 16.92], [-10.0, -3.93, 16.92], [-3.95, -5.97, 16.92], [-12.05, -4.01, 18.91], [-9.98, -1.95, 18.91], [-10.11, -2.0, 20.84], [-10.02, -3.89, 20.98], [-3.98, -5.95, 20.88], [-11.92, -3.84, 23.0], [-10.21, -1.68, 22.9], [-10.06, -1.37, 24.77], [-9.97, -3.01, 25.28], [-4.17, -5.41, 25.04], [-3.71, -7.2, 37.57], [-7.03, 2.84, 37.76], [-7.03, 2.84, 35.57], [-3.71, -7.2, 35.59], [-3.71, -7.19, 33.49], [-7.03, 2.84, 33.46], [-7.03, 2.84, 31.35], [-3.71, -7.2, 31.4], [-3.72, -7.21, 29.29], [-7.04, 2.83, 29.24], [-7.07, 2.88, 27.15], [-3.73, -7.23, 27.24], [-6.38, -5.86, 37.57], [-1.68, 0.16, 37.76], [-1.68, 0.16, 35.57], [-6.38, -5.86, 35.59], [-6.38, -5.86, 33.49], [-1.68, 0.16, 33.46], [-1.69, 0.16, 31.35], [-6.38, -5.86, 31.36], [-6.37, -5.86, 29.21], [-1.69, 0.16, 29.26], [-1.71, 0.15, 27.16], [-6.32, -5.85, 27.08], [-9.05, -4.52, 37.57], [-4.35, 1.5, 37.76], [-4.36, 1.5, 35.57], [-9.05, -4.52, 35.59], [-9.05, -4.52, 33.49], [-4.35, 1.5, 33.46], [-4.36, 1.5, 31.35], [-9.05, -4.52, 31.4], [-9.05, -4.52, 29.28], [-4.35, 1.5, 29.27], [-4.31, 1.56, 27.18], [-9.03, -4.54, 27.22], [-2.36, -4.52, 37.57], [-9.72, -2.51, 37.76], [-9.72, -2.51, 35.57], [-2.36, -4.52, 35.59], [-2.37, -4.52, 33.49], [-9.72, -2.51, 33.46], [-9.72, -2.52, 31.35], [-2.36, -4.52, 31.37], [-2.37, -4.54, 29.23], [-9.71, -2.53, 29.28], [-9.69, -2.64, 27.23], [-2.36, -4.6, 27.07], [-5.04, -3.18, 37.57], [-4.37, -5.19, 37.76], [-4.37, -5.19, 35.57], [-5.04, -3.18, 35.59], [-5.04, -3.18, 33.49], [-4.37, -5.19, 33.46], [-4.37, -5.19, 31.34], [-5.04, -3.19, 31.38], [-5.04, -3.16, 29.25], [-4.37, -5.19, 29.24], [-4.29, -5.24, 27.12], [-5.04, -3.15, 27.16], [-7.71, -1.85, 37.57], [-7.04, -3.85, 37.76], [-7.05, -3.85, 35.57], [-7.71, -1.85, 35.59], [-7.71, -1.84, 33.49], [-7.04, -3.85, 33.46], [-7.04, -3.84, 31.34], [-7.71, -1.84, 31.37], [-7.69, -1.84, 29.21], [-7.03, -3.85, 29.24], [-6.98, -3.82, 27.15], [-7.67, -1.85, 27.05], [-1.02, -1.85, 37.57], [-8.37, 0.16, 37.76], [-8.37, 0.16, 35.57], [-1.02, -1.85, 35.59], [-1.02, -1.84, 33.49], [-8.37, 0.16, 33.46], [-8.38, 0.16, 31.32], [-1.02, -1.85, 31.37], [-1.05, -1.85, 29.23], [-8.38, 0.16, 29.21], [-8.44, 0.12, 27.09], [-1.1, -1.85, 27.1], [-3.69, -0.51, 37.57], [-3.03, -2.51, 37.76], [-3.03, -2.51, 35.57], [-3.69, -0.51, 35.59], [-3.69, -0.51, 33.49], [-3.03, -2.51, 33.46], [-3.03, -2.52, 31.34], [-3.69, -0.51, 31.39], [-3.71, -0.5, 29.28], [-3.04, -2.52, 29.24], [-3.16, -2.49, 27.14], [-3.7, -0.47, 27.2], [-6.36, 0.83, 37.57], [-5.7, -1.17, 37.76], [-5.7, -1.18, 35.57], [-6.36, 0.83, 35.59], [-6.36, 0.83, 33.49], [-5.7, -1.18, 33.46], [-5.7, -1.17, 31.34], [-6.37, 0.83, 31.36], [-6.38, 0.85, 29.22], [-5.7, -1.16, 29.25], [-5.67, -1.06, 27.2], [-6.36, 0.91, 27.08]], "relaxed_positions_A": [[-8.03, -4.02, 7.09], [-5.97, -1.95, 7.04], [-6.05, -2.04, 8.94], [-5.99, -3.95, 8.95], [-7.97, -1.97, 8.95], [-8.03, -4.01, 10.99], [-5.97, -1.95, 10.98], [-6.07, -2.05, 12.95], [-5.98, -3.93, 12.95], [-7.95, -1.96, 12.95], [-8.03, -4.01, 14.94], [-5.97, -1.95, 14.94], [-6.07, -2.05, 16.92], [-5.98, -3.93, 16.92], [-7.95, -1.96, 16.92], [-8.03, -4.01, 18.91], [-5.97, -1.95, 18.91], [-6.09, -2.06, 20.83], [-6.0, -3.96, 20.89], [-7.96, -1.99, 20.91], [-8.24, -4.17, 22.95], [-5.9, -2.05, 22.85], [-6.46, -2.16, 24.61], [-6.57, -3.99, 25.05], [-8.1, -1.86, 24.27], [-8.02, -0.0, 7.09], [-5.96, 2.06, 7.04], [-6.04, 1.97, 8.94], [-5.98, 0.07, 8.95], [-7.96, 2.05, 8.95], [-8.02, 0.0, 10.99], [-5.96, 2.06, 10.98], [-6.06, 1.97, 12.95], [-5.97, 0.08, 12.95], [-7.94, 2.06, 12.95], [-8.02, 0.01, 14.94], [-5.96, 2.06, 14.94], [-6.06, 1.97, 16.92], [-5.97, 0.08, 16.92], [-7.94, 2.06, 16.92], [-8.02, 0.01, 18.91], [-5.96, 2.06, 18.91], [-5.99, 1.93, 20.86], [-5.95, 0.04, 20.86], [-7.91, 2.09, 20.86], [-7.99, 0.06, 22.61], [-5.96, 1.78, 23.0], [-5.97, 1.38, 24.94], [-5.71, -0.53, 25.06], [-7.38, 2.6, 25.14], [-4.02, -4.02, 7.09], [-1.96, -1.95, 7.04], [-2.04, -2.04, 8.94], [-9.99, 0.07, 8.95], [-3.95, -1.97, 8.95], [-4.02, -4.01, 10.99], [-1.96, -1.95, 10.98], [-2.05, -2.05, 12.95], [-9.98, 0.08, 12.95], [-3.94, -1.96, 12.95], [-4.02, -4.01, 14.94], [-1.96, -1.95, 14.94], [-2.05, -2.05, 16.92], [-9.98, 0.08, 16.92], [-3.94, -1.96, 16.92], [-4.02, -4.01, 18.91], [-1.96, -1.95, 18.91], [-1.98, -1.97, 20.83], [-1.96, -3.91, 20.86], [-3.87, -1.94, 20.94], [-4.09, -3.91, 22.81], [-1.68, -1.9, 23.02], [-1.49, -1.89, 24.91], [-8.86, 0.3, 25.09], [-3.2, -2.39, 25.17], [-4.01, -0.0, 7.09], [-5.98, -5.96, 7.04], [-6.06, -6.05, 8.94], [-1.97, 0.07, 8.95], [-7.98, -5.98, 8.95], [-4.01, 0.0, 10.99], [-5.98, -5.96, 10.98], [-6.08, -6.06, 12.95], [-1.96, 0.08, 12.95], [-7.96, -5.97, 12.95], [-4.01, 0.01, 14.94], [-5.98, -5.97, 14.94], [-6.08, -6.06, 16.92], [-1.96, 0.08, 16.92], [-7.96, -5.97, 16.92], [-4.01, 0.01, 18.91], [-5.98, -5.97, 18.91], [-6.06, -6.03, 20.91], [-1.93, 0.07, 20.94], [-8.01, -5.99, 20.92], [-3.85, -0.12, 22.97], [-6.06, -5.95, 22.97], [-6.11, -5.94, 24.99], [-1.74, 0.13, 25.08], [-4.14, 1.77, 25.05], [-8.01, 4.01, 7.09], [-9.98, -1.95, 7.04], [-10.07, -2.04, 8.94], [-10.0, -3.95, 8.95], [-3.96, -5.98, 8.95], [-12.04, -4.01, 10.99], [-9.98, -1.95, 10.98], [-10.08, -2.05, 12.95], [-10.0, -3.93, 12.95], [-3.95, -5.97, 12.95], [-12.05, -4.01, 14.94], [-9.98, -1.95, 14.94], [-10.08, -2.05, 16.92], [-10.0, -3.93, 16.92], [-3.95, -5.97, 16.92], [-12.05, -4.01, 18.91], [-9.98, -1.95, 18.91], [-10.11, -1.99, 20.85], [-10.02, -3.89, 20.99], [-3.99, -5.94, 20.89], [-11.91, -3.84, 23.01], [-10.21, -1.67, 22.92], [-10.07, -1.37, 24.78], [-9.98, -3.02, 25.28], [-4.16, -5.41, 25.06], [-3.71, -7.2, 37.56], [-7.03, 2.84, 37.75], [-7.03, 2.84, 35.56], [-3.71, -7.2, 35.58], [-3.71, -7.2, 33.48], [-7.03, 2.84, 33.45], [-7.03, 2.83, 31.35], [-3.71, -7.2, 31.39], [-3.71, -7.22, 29.31], [-7.04, 2.83, 29.23], [-7.08, 2.87, 27.14], [-3.73, -7.23, 27.26], [-6.38, -5.86, 37.56], [-1.68, 0.16, 37.75], [-1.68, 0.16, 35.56], [-6.38, -5.86, 35.58], [-6.38, -5.86, 33.48], [-1.68, 0.16, 33.45], [-1.69, 0.17, 31.36], [-6.38, -5.86, 31.37], [-6.36, -5.86, 29.22], [-1.69, 0.16, 29.25], [-1.71, 0.14, 27.16], [-6.3, -5.85, 27.09], [-9.05, -4.52, 37.56], [-4.35, 1.5, 37.75], [-4.36, 1.5, 35.56], [-9.05, -4.52, 35.58], [-9.05, -4.52, 33.48], [-4.35, 1.5, 33.45], [-4.35, 1.5, 31.37], [-9.05, -4.52, 31.39], [-9.05, -4.52, 29.3], [-4.35, 1.51, 29.25], [-4.3, 1.59, 27.14], [-9.01, -4.55, 27.23], [-2.36, -4.52, 37.56], [-9.72, -2.51, 37.75], [-9.72, -2.51, 35.56], [-2.36, -4.52, 35.58], [-2.37, -4.52, 33.48], [-9.72, -2.51, 33.45], [-9.72, -2.51, 31.35], [-2.36, -4.52, 31.37], [-2.37, -4.55, 29.26], [-9.71, -2.53, 29.26], [-9.69, -2.66, 27.22], [-2.36, -4.6, 27.09], [-5.04, -3.18, 37.56], [-4.37, -5.19, 37.75], [-4.37, -5.19, 35.56], [-5.04, -3.18, 35.58], [-5.04, -3.18, 33.48], [-4.37, -5.19, 33.45], [-4.37, -5.19, 31.36], [-5.04, -3.18, 31.38], [-5.03, -3.16, 29.28], [-4.37, -5.19, 29.23], [-4.27, -5.27, 27.09], [-5.04, -3.15, 27.19], [-7.71, -1.85, 37.56], [-7.04, -3.85, 37.75], [-7.05, -3.85, 35.56], [-7.71, -1.85, 35.58], [-7.71, -1.84, 33.48], [-7.04, -3.85, 33.45], [-7.04, -3.85, 31.34], [-7.71, -1.84, 31.37], [-7.69, -1.84, 29.25], [-7.03, -3.85, 29.23], [-6.96, -3.81, 27.16], [-7.67, -1.84, 27.09], [-1.02, -1.85, 37.56], [-8.37, 0.16, 37.75], [-8.37, 0.16, 35.56], [-1.02, -1.85, 35.58], [-1.02, -1.84, 33.48], [-8.37, 0.16, 33.45], [-8.38, 0.16, 31.33], [-1.03, -1.85, 31.37], [-1.06, -1.84, 29.25], [-8.38, 0.16, 29.21], [-8.47, 0.11, 27.11], [-1.1, -1.86, 27.12], [-3.69, -0.51, 37.56], [-3.03, -2.51, 37.75], [-3.03, -2.51, 35.56], [-3.69, -0.51, 35.58], [-3.69, -0.51, 33.48], [-3.03, -2.51, 33.45], [-3.03, -2.52, 31.35], [-3.69, -0.5, 31.39], [-3.7, -0.5, 29.3], [-3.04, -2.53, 29.23], [-3.16, -2.48, 27.15], [-3.7, -0.47, 27.22], [-6.36, 0.83, 37.56], [-5.7, -1.18, 37.75], [-5.7, -1.18, 35.56], [-6.36, 0.83, 35.58], [-6.36, 0.83, 33.48], [-5.7, -1.18, 33.45], [-5.7, -1.16, 31.34], [-6.37, 0.84, 31.37], [-6.37, 0.86, 29.23], [-5.71, -1.15, 29.24], [-5.67, -1.04, 27.21], [-6.37, 0.91, 27.1]], "largest_force_eV_per_A": 0.054}, "notes_on_the_results": {"warnings": ["The Fermi level has reached r²SCAN's own conduction band, whose carriers hold it back, so the barriers are less sure. The edges are read just behind the relaxed atoms.", "The crystals have begun to react or mix, and the values include that. These atoms have lost at least half of their shortest bonds to their own crystal, and are bonded to the other: 2 O of BaTiO₃ (from Ti to Ti)."]}, "run_times": ["structure search with the learned potential PET-MAD and D3 (233 atoms): 695 s on 16 vCPUs (AMD EPYC).", "r²SCAN+rVV10 potentials and edges of a bulk crystal in our DFT code (5 atoms): 17 s on 16 vCPUs (Intel Xeon).", "HSE06 band edges of a bulk crystal in our DFT code (5 atoms): 19 s on 16 vCPUs (Intel Xeon).", "r²SCAN+rVV10 relaxation of a slab in our DFT code, 5 runs (108 to 233 atoms): 125 to 802 s each on 16 vCPUs (Intel Xeon).", "r²SCAN+rVV10 single point of a slab in our DFT code, 2 runs (233 atoms): 403 to 414 s each on 60 vCPUs (Intel Xeon).", "r²SCAN+rVV10 single point of a slab in our DFT code, 3 runs (108 to 125 atoms): 180 to 204 s each on 16 vCPUs (AMD EPYC, Intel Xeon)."]}